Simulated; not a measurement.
{"material": "Cmce Ba₅Sb₄(100) on F-43m YNiBi(100)", "family": "junctions of semiconductors and insulators", "design": {"substrate": "YNiBi", "film": "Ba5Sb4", "fit": 1}, "method": "One abrupt interface between two stoichiometric slabs in vacuum, at 0 K, with the film strained to the substrate. Indices are on the axes of each space group's standard setting. Each crystal was relaxed beforehand in r²SCAN+rVV10 in VASP. The learned potential PET-MAD ranked its faces and endings, and with D3 chose the arrangement, and but for magnetic metals and some other magnets set the film's thinning and inner displacements and each slab's far face, which DFT holds as they are. r²SCAN+rVV10 in our DFT code (PAW, 480 eV, dipole correction) relaxed up to 6 Å on each side of the interface, and the same atoms of each slab alone, for up to three pairs of endings. The values are those of the pair with the highest work of separation less the cost of its two cuts, which is the potential's less what the bare slabs gain in DFT. Band edges are those of the unstrained bulk crystals in HSE06, plus any spin–orbit shift from r²SCAN in VASP, lined up by the atoms' potentials in each slab's middle, and followed to the interface along any field there.", "check_against_measurements": {"summary": "The valence offsets were compared with published measurements on 103 pairs, whatever face was measured, and the conduction offsets on 40, many of them derived from measured gaps. They were 0.91 and 0.93 eV off (root mean square). Half of the valence offsets were within 0.38 eV, but 19 missed by over 1 eV, and the worst by 3.9 eV. Sorted afterwards, those with a face that is said to be made neutral by a partly filled plane, or with a warning of a field, did no better than predicting no change, and those with a gap of over 6 eV were about 1.2 eV off. The work and the dipole are unchecked. About a fifth of the library was added after this comparison: most of its magnets, ordered alloys and semimetals, every crystal of over 24 atoms, and those with Pr, Nd or a noble gas.", "properties": {"valence offset": {"bar": "missed, with a mean error in a change of 0.92 eV, against a bar of 0.35 and 1.76 for predicting no change", "least_change_taken_as_resolved": "0.95 eV"}, "conduction offset": {"bar": "missed, with a mean error in a change of 0.70 eV, against a bar of 0.35 and 1.42 for predicting no change", "least_change_taken_as_resolved": "0.95 eV"}}}, "known_limit": "Our DFT code often warns that a k-mesh, which is shifted off Γ, lacks the crystal's symmetry. For 107 bulk crystals with that warning, the HSE06 gaps were within 0.1 eV of VASP's. Its effect on the slabs is untested.", "warnings": ["Spin–orbit coupling may close or invert YNiBi's gap, which these edges don't allow for, so they may be out by a few tenths of an eV.", "Nothing tests how far the two crystals would react in time, or whether this interface could be grown. Other faces, endings or oxygen contents can give very different values."], "caution": "Some of these results are doubtful; see the notes after them.", "substrate": {"formula": "YNiBi", "space_group": "F-43m", "lattice_lengths_A": [6.427, 6.427, 6.427], "face": "(100)", "cells_in_the_ending": 2, "outer_planes_before_relaxing": "Ni, Y₂Bi₂ at 1.6 Å", "on_the_relaxed_bare_face": "each element's outermost atom lies at a depth of 0.0 Å for Ni, 1.0 Å for Bi and 1.2 Å for Y", "hse06_gap_eV": 0.22, "r2scan_rvv10_gap_without_spin_orbit_coupling_eV": 0.3, "spin_orbit_coupling_included": true, "bare_ionisation_energy_eV": 3.67, "bare_electron_affinity_eV": 3.45}, "film": {"formula": "Ba5Sb4", "space_group": "Cmce", "lattice_lengths_A": [17.812, 9.064, 9.107], "face": "(100)", "cells_in_the_ending": 1, "outer_planes_before_relaxing": "Sb₂, Ba₄ at 0.9 Å", "on_the_relaxed_bare_face": "each element's outermost atom lies at a depth of 0.0 Å for Sb and 0.8 Å for Ba", "note": "The lattice lengths are the unstrained crystal's, and the bare levels the strained film's.", "hse06_gap_eV": 0.71, "r2scan_rvv10_gap_without_spin_orbit_coupling_eV": 0.46, "spin_orbit_coupling_included": true, "bare_ionisation_energy_eV": 4.5, "bare_electron_affinity_eV": 3.79}, "fit": "1 cell of Ba₅Sb₄(100) on 4 of YNiBi(100), with [010] along [01-1], in 82.6 Å² and 138 atoms; the film is strained by +0.3% and −0.2% in the plane and +0.1% along its normal", "values": {"valence_offset_eV": -0.5, "conduction_offset_eV": -0.0, "work_of_separation_J_per_m2": 1.33, "shortest_distance_across_A": 2.55, "interface_dipole_eV": 0.33, "alignment": "between types I and II, as the two conduction edges are nearly level"}, "standard_errors": {}, "definitions": {"valence_offset_eV": "The film's valence edge less the substrate's.", "conduction_offset_eV": "The film's conduction edge less the substrate's.", "work_of_separation_J_per_m2": "The energy to part the interface into two relaxed slabs, with the film still strained.", "shortest_distance_across_A": "The shortest distance between an atom of the substrate and one of the film.", "interface_dipole_eV": "How far joining raises the film's levels against the substrate's, from where a common vacuum level puts them."}, "search": ["the learned potential PET-MAD, with D3's dispersion, relaxed 32 placings, and has a work of separation of 1.33 J/m² for this one", "YNiBi(100) is made neutral by a partly filled outer plane, and ends, before relaxing and in 2 cells of its face, in Ni, Y₂Bi₂ at 1.6 Å", "Ba₅Sb₄ ends, before relaxing and in one cell of its face, in Sb₂, Ba₄ at 0.9 Å"], "other_endings": [], "bonding": "shortest distance across 2.55 Å (Sb–Ni, the film's atom first); contacts within 1.17 times their covalent radii and 0.7 Å of both atoms' shortest: Sb–Ni 2.4 per nm² at 2.55 Å, Sb–Y 2.4 per nm² at 3.08 Å, Ba–Ni 2.4 per nm² at 3.08–3.09 Å, Ba–Bi 2.4 per nm² at 3.71 Å", "structure": {"cell_A": [[0.0, 9.09, 0.0], [-9.09, 0.0, 0.0], [0.0, 0.0, 61.44]], "symbols": "Ni Y Bi Y Bi Ni Ni Y Bi Y Bi Ni Ni Y Bi Y Bi Ni Ni Y Bi Y Bi Ni Ni Y Bi Y Bi Ni Ni Y Bi Y Bi Ni Ni Y Bi Y Bi Ni Ni Y Bi Y Bi Ni Ni Y Bi Y Bi Ni Ni Y Bi Y Bi Ni Ni Y Bi Y Bi Ni Ni Y Bi Y Bi Ni Ni Y Bi Y Bi Ni Ni Y Bi Y Bi Ni Sb Sb Ba Ba Ba Ba Ba Ba Sb Sb Sb Sb Ba Ba Ba Ba Sb Sb Sb Sb Ba Ba Ba Ba Ba Ba Sb Sb Sb Sb Ba Ba Ba Ba Sb Sb Sb Sb Ba Ba Ba Ba Ba Ba Sb Sb Sb Sb Ba Ba Ba Ba Sb Sb", "substrate_atoms": 84, "positions_from_the_learned_potential_A": [[-2.27, 4.55, 6.7], [-4.57, 4.55, 7.92], [-2.27, 2.24, 7.78], [-9.07, 4.55, 7.92], [-6.82, 2.32, 7.78], [-9.09, 6.82, 9.47], [-9.09, 2.28, 9.47], [-2.27, 6.82, 11.05], [-0.0, 4.55, 11.09], [-2.27, 2.28, 11.05], [-0.0, 0.0, 11.09], [-2.27, 4.54, 12.68], [-6.82, 4.54, 12.68], [-4.54, 4.54, 14.28], [-2.27, 2.27, 14.28], [0.0, 4.54, 14.28], [-6.82, 2.27, 14.28], [0.0, 6.82, 15.89], [0.0, 2.27, 15.89], [-2.27, 6.82, 17.5], [0.0, 4.54, 17.5], [-2.27, 2.27, 17.5], [0.0, 0.0, 17.5], [-2.27, 4.54, 19.1], [-6.82, 4.54, 19.1], [-4.54, 4.54, 20.71], [-2.27, 2.27, 20.71], [0.0, 4.54, 20.71], [-6.82, 2.27, 20.71], [0.0, 6.82, 22.32], [0.0, 2.27, 22.32], [-2.28, 6.82, 23.94], [-0.0, 4.55, 23.92], [-2.27, 2.27, 23.94], [-0.0, 9.09, 23.9], [-2.26, 4.55, 25.53], [-6.83, 4.55, 25.51], [-0.0, 9.04, 27.06], [-2.23, 2.27, 27.18], [-0.01, 4.64, 27.2], [-6.84, 2.27, 27.13], [-9.05, 2.29, 28.52], [-6.82, 0.01, 6.7], [-0.02, 0.01, 7.92], [-6.82, 6.78, 7.78], [-4.52, 0.01, 7.92], [-2.27, 6.87, 7.78], [-4.54, 2.28, 9.47], [-4.54, 6.82, 9.47], [-6.82, 2.27, 11.05], [-4.55, 0.0, 11.09], [-6.82, 6.82, 11.05], [-4.55, 4.55, 11.09], [-6.82, 0.0, 12.68], [-2.27, 0.0, 12.68], [0.0, 0.0, 14.28], [-6.82, 6.82, 14.28], [-4.54, 0.0, 14.28], [-2.27, 6.82, 14.28], [-4.54, 2.27, 15.89], [-4.54, 6.82, 15.89], [-6.82, 2.27, 17.5], [-4.54, 0.0, 17.5], [-6.82, 6.82, 17.5], [-4.54, 4.54, 17.5], [-6.82, 0.0, 19.1], [-2.27, 0.0, 19.1], [0.0, 0.0, 20.71], [-6.82, 6.82, 20.71], [-4.54, 0.0, 20.71], [-2.27, 6.82, 20.71], [-4.54, 2.27, 22.32], [-4.54, 6.82, 22.32], [-6.82, 2.27, 23.92], [-4.55, 0.0, 23.92], [-6.82, 6.82, 23.92], [-4.55, 4.54, 23.9], [-6.8, 0.01, 25.51], [-2.28, 0.01, 25.53], [-4.54, 4.5, 27.07], [-6.8, 6.81, 27.13], [-4.54, 0.1, 27.2], [-2.32, 6.81, 27.18], [-4.58, 6.83, 28.52], [-4.56, 8.74, 54.74], [-0.01, 4.19, 54.74], [-1.69, 1.33, 53.85], [-2.87, 5.87, 53.84], [-7.42, 7.06, 53.84], [-6.24, 2.51, 53.85], [-4.56, 8.74, 51.25], [-0.01, 4.19, 51.25], [-1.03, 7.72, 51.35], [-8.08, 0.66, 51.34], [-5.58, 5.21, 51.35], [-3.54, 3.17, 51.35], [-7.59, 7.19, 48.71], [-6.06, 2.65, 48.71], [-1.52, 1.19, 48.71], [-3.05, 5.74, 48.71], [-4.56, 8.74, 47.77], [-0.01, 4.19, 47.77], [-4.56, 4.19, 45.94], [-0.01, 8.74, 45.94], [-1.52, 5.74, 45.0], [-3.05, 1.19, 45.0], [-7.59, 2.65, 45.0], [-6.06, 7.19, 45.0], [-4.56, 4.19, 42.4], [-0.01, 8.74, 42.4], [-1.04, 3.17, 42.4], [-8.07, 5.22, 42.4], [-5.58, 0.67, 42.4], [-3.53, 7.71, 42.4], [-7.59, 2.65, 39.8], [-6.06, 7.19, 39.8], [-1.52, 5.74, 39.8], [-3.05, 1.19, 39.8], [-4.56, 4.19, 38.86], [-0.01, 8.74, 38.86], [-4.56, 8.74, 37.03], [-0.01, 4.19, 37.03], [-1.52, 1.19, 36.09], [-3.05, 5.74, 36.09], [-7.59, 7.19, 36.09], [-6.06, 2.65, 36.09], [-4.56, 8.74, 33.61], [-0.01, 4.2, 33.61], [-1.01, 7.71, 33.44], [-8.07, 0.68, 33.45], [-5.59, 5.22, 33.45], [-3.55, 3.16, 33.43], [-7.44, 7.12, 30.86], [-6.22, 2.58, 30.86], [-1.63, 1.28, 30.94], [-2.94, 5.84, 30.94], [-4.55, 8.76, 30.22], [-0.02, 4.22, 30.22]], "relaxed_positions_A": [[-2.27, 4.55, 6.7], [-4.57, 4.55, 7.92], [-2.27, 2.24, 7.78], [-9.07, 4.55, 7.92], [-6.82, 2.32, 7.78], [-9.09, 6.82, 9.47], [-9.09, 2.28, 9.47], [-2.27, 6.82, 11.05], [-0.0, 4.55, 11.09], [-2.27, 2.28, 11.05], [-0.0, 0.0, 11.09], [-2.27, 4.54, 12.68], [-6.82, 4.54, 12.68], [-4.54, 4.54, 14.28], [-2.27, 2.27, 14.28], [0.0, 4.54, 14.28], [-6.82, 2.27, 14.28], [0.0, 6.82, 15.89], [0.0, 2.27, 15.89], [-2.27, 6.82, 17.5], [0.0, 4.54, 17.5], [-2.27, 2.27, 17.5], [0.0, 0.0, 17.5], [-2.27, 4.54, 19.1], [-6.82, 4.54, 19.1], [-4.54, 4.54, 20.71], [-2.27, 2.27, 20.71], [0.0, 4.54, 20.71], [-6.82, 2.27, 20.71], [0.0, 6.82, 22.32], [0.0, 2.27, 22.32], [-2.28, 6.82, 23.95], [-0.0, 4.55, 23.93], [-2.27, 2.27, 23.94], [-0.0, 9.08, 23.9], [-2.28, 4.56, 25.52], [-6.82, 4.56, 25.5], [0.0, 9.06, 27.05], [-2.25, 2.28, 27.22], [-0.01, 4.66, 27.19], [-6.82, 2.27, 27.17], [-9.06, 2.31, 28.52], [-6.82, 0.01, 6.7], [-0.02, 0.01, 7.92], [-6.82, 6.78, 7.78], [-4.52, 0.01, 7.92], [-2.27, 6.87, 7.78], [-4.54, 2.28, 9.47], [-4.54, 6.82, 9.47], [-6.82, 2.27, 11.05], [-4.55, 0.0, 11.09], [-6.82, 6.82, 11.05], [-4.55, 4.55, 11.09], [-6.82, 0.0, 12.68], [-2.27, 0.0, 12.68], [0.0, 0.0, 14.28], [-6.82, 6.82, 14.28], [-4.54, 0.0, 14.28], [-2.27, 6.82, 14.28], [-4.54, 2.27, 15.89], [-4.54, 6.82, 15.89], [-6.82, 2.27, 17.5], [-4.54, 0.0, 17.5], [-6.82, 6.82, 17.5], [-4.54, 4.54, 17.5], [-6.82, 0.0, 19.1], [-2.27, 0.0, 19.1], [0.0, 0.0, 20.71], [-6.82, 6.82, 20.71], [-4.54, 0.0, 20.71], [-2.27, 6.82, 20.71], [-4.54, 2.27, 22.32], [-4.54, 6.82, 22.32], [-6.82, 2.27, 23.93], [-4.54, 0.0, 23.93], [-6.81, 6.82, 23.93], [-4.55, 4.54, 23.9], [-6.82, 0.01, 25.5], [-2.26, 0.02, 25.52], [-4.55, 4.52, 27.05], [-6.81, 6.81, 27.17], [-4.54, 0.12, 27.18], [-2.3, 6.83, 27.22], [-4.58, 6.85, 28.52], [-4.56, 8.74, 54.75], [-0.01, 4.2, 54.75], [-1.69, 1.33, 53.86], [-2.87, 5.87, 53.85], [-7.42, 7.06, 53.85], [-6.24, 2.51, 53.86], [-4.56, 8.74, 51.26], [-0.01, 4.19, 51.26], [-1.03, 7.72, 51.35], [-8.08, 0.66, 51.35], [-5.58, 5.21, 51.35], [-3.53, 3.17, 51.36], [-7.59, 7.19, 48.72], [-6.06, 2.65, 48.72], [-1.52, 1.19, 48.72], [-3.05, 5.74, 48.72], [-4.56, 8.74, 47.78], [-0.01, 4.19, 47.78], [-4.56, 4.19, 45.95], [-0.01, 8.74, 45.95], [-1.52, 5.74, 45.01], [-3.05, 1.19, 45.01], [-7.59, 2.65, 45.01], [-6.06, 7.19, 45.01], [-4.56, 4.19, 42.41], [-0.01, 8.74, 42.41], [-1.04, 3.17, 42.41], [-8.07, 5.22, 42.41], [-5.58, 0.67, 42.41], [-3.53, 7.71, 42.41], [-7.59, 2.65, 39.8], [-6.06, 7.19, 39.8], [-1.52, 5.74, 39.8], [-3.05, 1.19, 39.8], [-4.56, 4.19, 38.87], [-0.01, 8.74, 38.87], [-4.56, 8.74, 37.04], [-0.01, 4.19, 37.04], [-1.52, 1.19, 36.1], [-3.05, 5.74, 36.1], [-7.59, 7.19, 36.1], [-6.06, 2.65, 36.1], [-4.57, 8.74, 33.59], [-0.0, 4.2, 33.59], [-1.01, 7.71, 33.45], [-8.08, 0.68, 33.46], [-5.58, 5.22, 33.46], [-3.55, 3.16, 33.45], [-7.48, 7.15, 30.8], [-6.17, 2.61, 30.8], [-1.64, 1.28, 30.91], [-2.93, 5.82, 30.92], [-4.57, 8.75, 30.23], [0.0, 4.2, 30.23]], "largest_force_eV_per_A": 0.061}, "notes_on_the_results": {"warnings": ["YNiBi's bare levels, and so the dipole, are those of its partly filled plane, and may be far from a real surface's. So may the line-up, where the crystals hardly bond."]}, "run_times": ["structure search with the learned potential PET-MAD and D3 (138 atoms): 193 s on 16 vCPUs (AMD EPYC).", "r²SCAN+rVV10 potentials and edges of a bulk crystal in our DFT code, 2 runs (3 to 18 atoms): 10 to 13 s each on 16 vCPUs (AMD EPYC).", "HSE06 band edges of a bulk crystal in our DFT code, 2 runs (3 to 18 atoms): 12 to 25 s each on 16 vCPUs (AMD EPYC).", "r²SCAN+rVV10 relaxation of a slab in our DFT code, 3 runs (54 to 138 atoms): 48 to 500 s each on 16 vCPUs (AMD EPYC).", "r²SCAN+rVV10 single point of a slab in our DFT code (138 atoms): 405 s on 60 vCPUs (AMD EPYC).", "r²SCAN+rVV10 single point of a slab in our DFT code, 2 runs (54 to 84 atoms): 57 to 161 s each on 16 vCPUs (AMD EPYC)."]}